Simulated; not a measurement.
{"formula": "Ca2GdBiO6", "space_group": "R3", "property": "effective masses", "method": {"name": "r²SCAN without spin–orbit coupling or phonons, as the bare bands' conductivity masses, averaged over each edge's carriers at 300 K", "program": "The DFT code and BoltzTraP2 26.3.1", "known_error": "We have no test on magnets or on bands as narrow as its holes', whose masses depend strongly on the functional, and whose real carriers often hop as small polarons."}, "notes": ["A carrier's mass is the harmonic mean over directions.", "The distance to the next band is the least at one k-point, among the states within 0.1 eV of the edge.", "A density-of-states mass is that of one band with both spins which would hold as many carriers.", "The moments are held in their order, which a real crystal may have lost at 300 K. Another order, even of nearly the same energy, can halve or double a heavy mass.", "Coordinates of k are in the reciprocal axes of the conventional cell.", "The remaining notes are on the crystal's structure and ground state.", "The gap in r²SCAN is typically 20 to 30% too narrow, by our tests.", "r²SCAN can choose the wrong magnetic order, or give one to a crystal that really has none."], "caution": "The crystal's structure or ground state is in some doubt; see the notes after the results.", "structure": {"cell": {"a": 5.796, "c": 14.974}, "sites": [["Ca", "3a", 0, 0, 0], ["Ca", "3a", 0, 0, 0.4971], ["Gd", "3a", 0, 0, 0.2203], ["Bi", "3a", 0, 0, 0.713], ["O", "9b", 0.0554, 0.3399, 0.7817], ["O", "9b", 0.0657, 0.6933, 0.2872]], "relaxed_in": "r²SCAN", "starting_structure": "a guess, made by putting other elements into another crystal's structure, and relaxing or resizing it with learned potentials"}, "values": {"electron_mass_mₑ": 0.69, "electron_masses_by_direction_mₑ": {"in the ab plane": 0.7, "along c": 0.68}, "electron_density_of_states_mass_mₑ": 0.42, "effective_density_of_conduction_states_at_300_K_per_cm3": 6.9e+18, "conduction_bottom_at": "Γ", "distance_to_the_next_conduction_band_of_its_spin_eV": 2.66, "distance_to_the_conduction_bottom_of_the_other_spin_eV": 0.08, "hole_mass_mₑ": 5.2, "hole_masses_by_direction_mₑ": {"in the ab plane": 5.0, "along c": 5.9}, "hole_density_of_states_mass_mₑ": 7.4, "effective_density_of_valence_states_at_300_K_per_cm3": 5.1e+20, "valence_top_at": "zone-boundary point k = (0.5, 0, 0.5)", "distance_to_the_next_valence_band_of_its_spin_eV": 0.02, "distance_to_the_valence_top_of_the_other_spin_eV": 0.22}, "ground_state": {"method": "r²SCAN", "program": "dft", "energy_above_hull_meV_per_atom": 6, "magnetic_order": "ferromagnetic", "kind_of_order_is_decided_in_this_method": false}, "notes_on_the_results": {"notes": ["The remaining notes are on the crystal's structure and ground state.", "The magnetic order is undecided, since the lowest states are too close to rank with confidence.", "The gap depends on the order: in r²SCAN and on the same k-points, another state, with opposed spins and no net moment, has a gap that is 0.10 eV wider."]}, "run_times": {"this_property": ["r²SCAN single point with band energies, 5 runs (10 atoms, 400 k-points, spin-polarised): from 18 s (bands at 60 k-points) to 38 s (bands at 304 k-points) on 16 vCPUs (AMD EPYC), summing to 2.4 min.", "BoltzTraP2, band interpolation and Boltzmann transport (10 atoms, 10 bands, 426 irreducible k-points): 11 s on 4 vCPUs (AMD EPYC).", "Together these used 40 vCPU-minutes."]}}